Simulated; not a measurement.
{"material": "R-3m RbErS₂(0001) on Pa-3 MgTe₂(110)", "family": "junctions of semiconductors and insulators", "design": {"substrate": "MgTe2", "film": "RbErS2", "fit": 1}, "method": "One abrupt interface between two stoichiometric slabs in vacuum, at 0 K, with the film strained to the substrate. Indices are on the axes of each space group's standard setting. Each crystal was relaxed beforehand in r²SCAN+rVV10 in VASP. The learned potential PET-MAD ranked its faces and endings, and with D3 chose the arrangement, and but for magnetic metals and some other magnets set the film's thinning and inner displacements and each slab's far face, which DFT holds as they are. r²SCAN+rVV10 in our DFT code (PAW, 480 eV, dipole correction) relaxed up to 6 Å on each side of the interface, and the same atoms of each slab alone, for up to three pairs of endings. The values are those of the pair with the highest work of separation less the cost of its two cuts, which is the potential's less what the bare slabs gain in DFT. Band edges are those of the unstrained bulk crystals in HSE06, plus any spin–orbit shift from r²SCAN in VASP, lined up by the atoms' potentials in each slab's middle, and followed to the interface along any field there.", "check_against_measurements": {"summary": "The valence offsets were compared with published measurements on 103 pairs, whatever face was measured, and the conduction offsets on 40, many of them derived from measured gaps. They were 0.91 and 0.93 eV off (root mean square). Half of the valence offsets were within 0.38 eV, but 19 missed by over 1 eV, and the worst by 3.9 eV. Sorted afterwards, those with a face that is said to be made neutral by a partly filled plane, or with a warning of a field, did no better than predicting no change, and those with a gap of over 6 eV were about 1.2 eV off. The work and the dipole are unchecked. About a fifth of the library was added after this comparison: most of its magnets, ordered alloys and semimetals, every crystal of over 24 atoms, and those with Pr, Nd or a noble gas.", "properties": {"valence offset": {"bar": "missed, with a mean error in a change of 0.92 eV, against a bar of 0.35 and 1.76 for predicting no change", "least_change_taken_as_resolved": "0.95 eV"}, "conduction offset": {"bar": "missed, with a mean error in a change of 0.70 eV, against a bar of 0.35 and 1.42 for predicting no change", "least_change_taken_as_resolved": "0.95 eV"}}}, "known_limit": "Where our DFT code holds a lanthanide's 4f shell in the core, it uses pslibrary's PAW files with an added f projector. That projector was set by agreement with VASP, so a repeat in VASP isn't wholly independent.", "warnings": ["The 4f electrons of Er are held in the core, as for a trivalent atom, by pslibrary's PAW files with an added f projector that was set by agreement with VASP.", "Nothing tests how far the two crystals would react in time, or whether this interface could be grown. Other faces, endings or oxygen contents can give very different values."], "caution": "Some of these results are doubtful; see the notes after them.", "substrate": {"formula": "MgTe2", "space_group": "Pa-3", "lattice_lengths_A": [7.043, 7.043, 7.043], "face": "(110)", "cells_in_the_ending": 1, "outer_planes_before_relaxing": "Te, Mg₂Te₂ at 1.1 Å, Te₂ at 2.4 Å (the cut goes through a plane of Te₂, and leaves it partly filled, with Te)", "on_the_relaxed_bare_face": "each element's outermost atom lies at a depth of 0.0 Å for Te and 1.5 Å for Mg", "hse06_gap_eV": 1.74, "r2scan_rvv10_gap_without_spin_orbit_coupling_eV": 1.33, "spin_orbit_coupling_included": true, "bare_ionisation_energy_eV": 5.43, "bare_electron_affinity_eV": 3.69}, "film": {"formula": "RbErS2", "space_group": "R-3m", "lattice_lengths_A": [3.999, 3.999, 22.825], "face": "(0001)", "cells_in_the_ending": 2, "outer_planes_before_relaxing": "Rb, S₂ at 2.3 Å", "on_the_relaxed_bare_face": "each element's outermost atom lies at a depth of 0.0 Å for Rb, 2.0 Å for S and 3.4 Å for Er", "note": "The lattice lengths are the unstrained crystal's, and the bare levels the strained film's.", "hse06_gap_eV": 3.16, "r2scan_rvv10_gap_without_spin_orbit_coupling_eV": 2.63, "spin_orbit_coupling_included": true, "bare_ionisation_energy_eV": 2.09, "bare_electron_affinity_eV": -1.07}, "fit": "10 cells of RbErS₂(0001) on 2 of MgTe₂(110), with [1-100] along [001], in 140.3 Å² and 228 atoms; the film is strained by +1.7% and −0.4% in the plane and −0.5% along its normal", "values": {"valence_offset_eV": 0.07, "conduction_offset_eV": 1.49, "work_of_separation_J_per_m2": 0.35, "shortest_distance_across_A": 3.54, "interface_dipole_eV": -3.27, "alignment": "between types I and II, as the two valence edges are nearly level"}, "standard_errors": {}, "definitions": {"valence_offset_eV": "The film's valence edge less the substrate's.", "conduction_offset_eV": "The film's conduction edge less the substrate's.", "work_of_separation_J_per_m2": "The energy to part the interface into two relaxed slabs, with the film still strained.", "shortest_distance_across_A": "The shortest distance between an atom of the substrate and one of the film.", "interface_dipole_eV": "How far joining raises the film's levels against the substrate's, from where a common vacuum level puts them."}, "search": ["the learned potential PET-MAD, with D3's dispersion, relaxed 32 placings, and has a work of separation of 0.41 J/m² for this one", "MgTe₂ ends, before relaxing and in one cell of its face, in Te, Mg₂Te₂ at 1.1 Å, Te₂ at 2.4 Å (the cut goes through a plane of Te₂, and leaves it partly filled, with Te)", "RbErS₂(0001) is made neutral by a partly filled outer plane, and ends, before relaxing and in 2 cells of its face, in Rb, S₂ at 2.3 Å", "the potential has no spin, and was given Y in place of Er"], "other_endings": [], "bonding": "shortest distance across 3.54 Å (Rb–Te, the film's atom first); contacts within 1.17 times their covalent radii and 0.7 Å of both atoms' shortest: Rb–Te 7.1 per nm² at 3.54–3.98 Å", "structure": {"cell_A": [[7.043, 0.0, 0.0], [0.0, 19.921, 0.0], [0.0, 0.0, 60.48]], "symbols": "Te Mg Mg Te Te Te Te Mg Mg Te Te Te Te Mg Mg Te Te Te Te Mg Mg Te Te Te Te Mg Mg Te Te Te Te Mg Mg Te Te Te Te Mg Mg Te Te Te Te Mg Mg Te Te Te Te Mg Mg Te Te Te Te Mg Mg Te Te Te Te Mg Mg Te Te Te Te Mg Mg Te Te Te Te Mg Mg Te Te Te Te Mg Mg Te Te Te Te Mg Mg Te Te Te Te Mg Mg Te Te Te Te Mg Mg Te Te Te Te Mg Mg Te Te Te Rb S S Er Er S S Rb Rb S S Er Er S S Rb Rb S S Er Er S S Rb Rb S S Er Er S S Rb Rb S S Er Er S S Rb Rb S S Er Er S S Rb Rb S S Er Er S S Rb Rb S S Er Er S S Rb Rb S S Er Er S S Rb Rb S S Er Er S S Rb Rb S S Er Er S S Rb Rb S S Er Er S S Rb Rb S S Er Er S S Rb Rb S S Er Er S S Rb Rb S S Er Er S S Rb", "substrate_atoms": 108, "positions_from_the_learned_potential_A": [[4.68, 4.92, 6.79], [6.94, 0.11, 8.43], [7.02, 5.01, 8.34], [2.59, 1.09, 7.95], [4.37, 8.89, 7.87], [2.85, 5.05, 8.9], [6.17, 2.6, 9.43], [3.57, 7.52, 10.37], [3.38, 2.48, 10.42], [6.23, 6.39, 10.63], [0.88, 8.56, 10.55], [0.77, 2.49, 11.68], [4.3, 0.02, 11.83], [0.0, 4.98, 12.98], [0.0, 0.0, 12.98], [2.72, 6.11, 12.98], [4.32, 3.85, 12.98], [2.72, 0.0, 14.1], [6.25, 7.47, 14.34], [3.52, 2.49, 15.47], [3.52, 7.47, 15.47], [6.25, 1.36, 15.47], [0.8, 3.62, 15.47], [0.8, 7.47, 16.59], [4.32, 4.98, 16.83], [0.0, 0.0, 17.96], [0.0, 4.98, 17.96], [2.72, 1.13, 17.96], [4.32, 8.83, 17.96], [2.72, 4.98, 19.08], [6.25, 2.49, 19.32], [3.52, 7.47, 20.45], [3.52, 2.49, 20.45], [6.25, 6.34, 20.45], [0.8, 8.6, 20.45], [0.8, 2.49, 21.57], [4.32, 0.0, 21.81], [0.0, 4.98, 22.94], [0.0, 0.0, 22.94], [2.72, 6.11, 22.94], [4.32, 3.85, 22.94], [2.74, 19.91, 24.08], [6.25, 7.46, 24.28], [3.48, 2.44, 25.51], [3.61, 7.46, 25.46], [6.18, 1.42, 25.36], [0.83, 3.59, 25.27], [0.85, 7.4, 26.53], [4.16, 4.89, 27.09], [0.21, 19.86, 27.42], [7.04, 4.94, 27.54], [2.75, 1.06, 28.11], [4.44, 8.87, 28.01], [2.27, 4.76, 29.18], [4.68, 14.88, 6.79], [6.94, 10.07, 8.43], [7.02, 14.97, 8.34], [2.59, 11.05, 7.95], [4.37, 18.85, 7.87], [2.85, 15.01, 8.9], [6.17, 12.56, 9.43], [3.57, 17.48, 10.37], [3.38, 12.44, 10.42], [6.23, 16.35, 10.63], [0.88, 18.52, 10.55], [0.77, 12.45, 11.68], [4.3, 9.98, 11.83], [0.0, 14.94, 12.98], [0.0, 9.96, 12.98], [2.72, 16.07, 12.98], [4.32, 13.81, 12.98], [2.72, 9.96, 14.1], [6.25, 17.43, 14.34], [3.52, 12.45, 15.47], [3.52, 17.43, 15.47], [6.25, 11.32, 15.47], [0.8, 13.58, 15.47], [0.8, 17.43, 16.59], [4.32, 14.94, 16.83], [0.0, 9.96, 17.96], [0.0, 14.94, 17.96], [2.72, 11.09, 17.96], [4.32, 18.79, 17.96], [2.72, 14.94, 19.08], [6.25, 12.45, 19.32], [3.52, 17.43, 20.45], [3.52, 12.45, 20.45], [6.25, 16.3, 20.45], [0.8, 18.56, 20.45], [0.8, 12.45, 21.57], [4.32, 9.96, 21.81], [0.0, 14.94, 22.94], [0.0, 9.96, 22.94], [2.72, 16.07, 22.94], [4.32, 13.81, 22.94], [2.74, 9.94, 24.09], [6.26, 17.43, 24.21], [3.45, 12.41, 25.5], [3.64, 17.43, 25.41], [6.15, 11.37, 25.35], [0.8, 13.54, 25.31], [0.87, 17.35, 26.45], [4.13, 14.88, 27.05], [0.1, 9.9, 27.46], [6.99, 14.97, 27.53], [2.67, 11.05, 28.11], [4.55, 18.84, 27.85], [2.24, 15.08, 29.12], [4.4, 14.38, 53.69], [2.09, 14.38, 51.61], [5.6, 16.37, 51.63], [6.81, 14.38, 50.17], [3.25, 16.37, 50.12], [4.47, 14.38, 48.65], [0.92, 16.37, 48.65], [5.65, 16.37, 46.34], [2.12, 14.38, 46.34], [3.29, 16.37, 44.0], [6.81, 14.38, 44.0], [0.95, 16.37, 42.56], [4.47, 14.38, 42.56], [5.65, 16.37, 41.11], [2.13, 14.38, 41.11], [6.82, 14.38, 38.77], [3.3, 16.37, 38.77], [4.5, 14.38, 36.55], [1.0, 16.38, 36.54], [2.16, 14.37, 35.01], [5.71, 16.38, 35.03], [6.9, 14.38, 33.61], [3.37, 16.33, 33.57], [4.71, 14.27, 31.45], [4.4, 18.36, 53.69], [2.09, 18.36, 51.61], [5.6, 0.43, 51.63], [6.81, 18.36, 50.17], [3.25, 0.43, 50.12], [4.47, 18.36, 48.65], [0.92, 0.43, 48.65], [5.65, 0.43, 46.34], [2.12, 18.36, 46.34], [3.29, 0.43, 44.0], [6.81, 18.36, 44.0], [0.95, 0.44, 42.56], [4.47, 18.36, 42.56], [5.65, 0.44, 41.11], [2.13, 18.36, 41.11], [6.82, 18.36, 38.77], [3.3, 0.43, 38.77], [4.48, 18.38, 36.52], [0.98, 0.44, 36.5], [2.13, 18.36, 34.96], [5.7, 0.44, 34.98], [6.84, 18.35, 33.54], [3.34, 0.43, 33.53], [4.41, 18.29, 31.39], [4.4, 2.42, 53.69], [2.09, 2.43, 51.61], [5.6, 4.42, 51.63], [6.81, 2.42, 50.17], [3.25, 4.42, 50.12], [4.47, 2.43, 48.65], [0.92, 4.42, 48.65], [5.65, 4.42, 46.34], [2.12, 2.43, 46.34], [3.29, 4.42, 44.0], [6.81, 2.43, 44.0], [0.95, 4.42, 42.56], [4.47, 2.43, 42.56], [5.65, 4.42, 41.11], [2.13, 2.43, 41.11], [6.82, 2.43, 38.77], [3.3, 4.42, 38.77], [4.48, 2.43, 36.5], [0.99, 4.41, 36.51], [2.13, 2.43, 34.93], [5.7, 4.41, 34.98], [6.85, 2.44, 33.5], [3.36, 4.44, 33.52], [4.41, 2.41, 31.31], [4.4, 6.41, 53.69], [2.09, 6.41, 51.61], [5.6, 8.4, 51.63], [6.81, 6.41, 50.17], [3.25, 8.4, 50.12], [4.47, 6.41, 48.65], [0.92, 8.4, 48.65], [5.65, 8.4, 46.34], [2.12, 6.41, 46.34], [3.29, 8.4, 44.0], [6.81, 6.41, 44.0], [0.95, 8.4, 42.56], [4.47, 6.41, 42.56], [5.65, 8.4, 41.11], [2.13, 6.41, 41.11], [6.82, 6.41, 38.77], [3.3, 8.4, 38.77], [4.49, 6.41, 36.52], [0.99, 8.4, 36.52], [2.14, 6.41, 34.96], [5.7, 8.4, 35.01], [6.86, 6.42, 33.55], [3.35, 8.41, 33.56], [4.56, 6.54, 31.34], [4.4, 10.39, 53.69], [2.09, 10.39, 51.61], [5.6, 12.39, 51.63], [6.81, 10.39, 50.17], [3.25, 12.38, 50.12], [4.47, 10.4, 48.65], [0.92, 12.39, 48.65], [5.65, 12.39, 46.34], [2.12, 10.4, 46.34], [3.29, 12.39, 44.0], [6.81, 10.4, 44.0], [0.95, 12.39, 42.56], [4.47, 10.4, 42.56], [5.65, 12.39, 41.11], [2.13, 10.4, 41.11], [6.82, 10.4, 38.77], [3.3, 12.39, 38.77], [4.48, 10.39, 36.54], [1.0, 12.38, 36.55], [2.13, 10.39, 34.98], [5.71, 12.38, 35.05], [6.85, 10.41, 33.56], [3.37, 12.39, 33.58], [4.45, 10.41, 31.41]], "relaxed_positions_A": [[4.68, 4.92, 6.79], [6.94, 0.11, 8.43], [7.02, 5.01, 8.34], [2.59, 1.09, 7.95], [4.37, 8.89, 7.87], [2.85, 5.05, 8.9], [6.17, 2.6, 9.43], [3.57, 7.52, 10.37], [3.38, 2.48, 10.42], [6.23, 6.39, 10.63], [0.88, 8.56, 10.55], [0.77, 2.49, 11.68], [4.3, 0.02, 11.83], [0.0, 4.98, 12.98], [0.0, 0.0, 12.98], [2.72, 6.11, 12.98], [4.32, 3.85, 12.98], [2.72, 0.0, 14.1], [6.25, 7.47, 14.34], [3.52, 2.49, 15.47], [3.52, 7.47, 15.47], [6.25, 1.36, 15.47], [0.8, 3.62, 15.47], [0.8, 7.47, 16.59], [4.32, 4.98, 16.83], [0.0, 0.0, 17.96], [0.0, 4.98, 17.96], [2.72, 1.13, 17.96], [4.32, 8.83, 17.96], [2.72, 4.98, 19.08], [6.25, 2.49, 19.32], [3.52, 7.47, 20.45], [3.52, 2.49, 20.45], [6.25, 6.34, 20.45], [0.8, 8.6, 20.45], [0.8, 2.49, 21.57], [4.32, 0.0, 21.81], [0.0, 4.98, 22.94], [0.0, 0.0, 22.94], [2.72, 6.11, 22.94], [4.32, 3.85, 22.94], [2.76, 19.87, 24.1], [6.27, 7.47, 24.33], [3.49, 2.43, 25.52], [3.6, 7.55, 25.52], [6.22, 1.41, 25.4], [0.84, 3.6, 25.29], [0.83, 7.68, 26.59], [4.2, 4.91, 27.04], [0.22, 19.75, 27.43], [7.13, 5.16, 27.48], [2.74, 1.08, 28.1], [4.53, 8.89, 28.01], [2.34, 4.75, 29.13], [4.68, 14.88, 6.79], [6.94, 10.07, 8.43], [7.02, 14.97, 8.34], [2.59, 11.05, 7.95], [4.37, 18.85, 7.87], [2.85, 15.01, 8.9], [6.17, 12.56, 9.43], [3.57, 17.48, 10.37], [3.38, 12.44, 10.42], [6.23, 16.35, 10.63], [0.88, 18.52, 10.55], [0.77, 12.45, 11.68], [4.3, 9.98, 11.83], [0.0, 14.94, 12.98], [0.0, 9.96, 12.98], [2.72, 16.07, 12.98], [4.32, 13.81, 12.98], [2.72, 9.96, 14.1], [6.25, 17.43, 14.34], [3.52, 12.45, 15.47], [3.52, 17.43, 15.47], [6.25, 11.32, 15.47], [0.8, 13.58, 15.47], [0.8, 17.43, 16.59], [4.32, 14.94, 16.83], [0.0, 9.96, 17.96], [0.0, 14.94, 17.96], [2.72, 11.09, 17.96], [4.32, 18.79, 17.96], [2.72, 14.94, 19.08], [6.25, 12.45, 19.32], [3.52, 17.43, 20.45], [3.52, 12.45, 20.45], [6.25, 16.3, 20.45], [0.8, 18.56, 20.45], [0.8, 12.45, 21.57], [4.32, 9.96, 21.81], [0.0, 14.94, 22.94], [0.0, 9.96, 22.94], [2.72, 16.07, 22.94], [4.32, 13.81, 22.94], [2.76, 10.0, 24.1], [6.3, 17.41, 24.33], [3.57, 12.59, 25.63], [3.65, 17.23, 25.51], [6.19, 11.37, 25.31], [0.86, 13.52, 25.25], [0.86, 17.16, 26.59], [4.02, 14.95, 27.18], [-0.07, 10.46, 27.84], [6.7, 14.54, 27.55], [2.73, 11.09, 28.15], [4.52, 18.84, 27.86], [0.19, 12.73, 29.55], [4.33, 14.4, 53.62], [2.03, 14.4, 51.54], [5.54, 16.39, 51.56], [6.75, 14.4, 50.1], [3.19, 16.39, 50.05], [4.41, 14.4, 48.58], [0.85, 16.39, 48.58], [5.58, 16.39, 46.27], [2.06, 14.4, 46.27], [3.23, 16.39, 43.94], [6.75, 14.4, 43.94], [0.89, 16.4, 42.49], [4.41, 14.4, 42.49], [5.59, 16.4, 41.04], [2.07, 14.4, 41.04], [6.76, 14.4, 38.71], [3.24, 16.39, 38.71], [4.41, 14.41, 36.38], [0.9, 16.39, 36.37], [2.05, 14.4, 34.89], [5.61, 16.39, 34.9], [6.75, 14.4, 33.48], [3.27, 16.37, 33.49], [3.9, 14.28, 31.02], [4.33, 18.38, 53.62], [2.03, 18.39, 51.54], [5.54, 0.46, 51.56], [6.75, 18.38, 50.1], [3.19, 0.45, 50.05], [4.41, 18.39, 48.58], [0.85, 0.46, 48.58], [5.58, 0.46, 46.27], [2.06, 18.39, 46.27], [3.23, 0.46, 43.94], [6.75, 18.39, 43.94], [0.89, 0.46, 42.49], [4.41, 18.39, 42.49], [5.59, 0.46, 41.04], [2.07, 18.39, 41.04], [6.76, 18.39, 38.71], [3.24, 0.46, 38.71], [4.42, 18.39, 36.37], [0.93, 0.47, 36.37], [2.07, 18.39, 34.88], [5.63, 0.46, 34.92], [6.79, 18.39, 33.5], [3.3, 0.46, 33.49], [4.45, 18.32, 31.36], [4.33, 2.45, 53.62], [2.03, 2.45, 51.54], [5.54, 4.44, 51.56], [6.75, 2.45, 50.1], [3.19, 4.44, 50.05], [4.41, 2.45, 48.58], [0.85, 4.44, 48.58], [5.58, 4.44, 46.27], [2.06, 2.45, 46.27], [3.23, 4.44, 43.94], [6.75, 2.45, 43.94], [0.89, 4.44, 42.49], [4.41, 2.45, 42.49], [5.59, 4.44, 41.04], [2.07, 2.45, 41.04], [6.76, 2.45, 38.71], [3.24, 4.44, 38.71], [4.42, 2.46, 36.37], [0.93, 4.44, 36.36], [2.08, 2.46, 34.86], [5.64, 4.44, 34.9], [6.79, 2.45, 33.47], [3.31, 4.46, 33.46], [4.42, 2.44, 31.24], [4.33, 6.43, 53.62], [2.03, 6.43, 51.54], [5.54, 8.43, 51.56], [6.75, 6.43, 50.1], [3.19, 8.42, 50.05], [4.41, 6.43, 48.58], [0.85, 8.43, 48.58], [5.58, 8.43, 46.27], [2.06, 6.43, 46.27], [3.23, 8.43, 43.94], [6.75, 6.43, 43.94], [0.89, 8.43, 42.49], [4.41, 6.43, 42.49], [5.59, 8.43, 41.04], [2.07, 6.43, 41.04], [6.76, 6.43, 38.71], [3.24, 8.43, 38.71], [4.43, 6.42, 36.39], [0.94, 8.41, 36.39], [2.1, 6.44, 34.87], [5.64, 8.42, 34.95], [6.81, 6.45, 33.5], [3.31, 8.45, 33.51], [4.55, 6.6, 31.27], [4.33, 10.42, 53.62], [2.03, 10.42, 51.54], [5.54, 12.41, 51.56], [6.75, 10.41, 50.1], [3.19, 12.41, 50.05], [4.41, 10.42, 48.58], [0.85, 12.41, 48.58], [5.58, 12.41, 46.27], [2.06, 10.42, 46.27], [3.23, 12.41, 43.94], [6.75, 10.42, 43.94], [0.89, 12.41, 42.49], [4.41, 10.42, 42.49], [5.59, 12.41, 41.04], [2.07, 10.42, 41.04], [6.76, 10.42, 38.71], [3.24, 12.41, 38.71], [4.43, 10.42, 36.4], [0.91, 12.41, 36.39], [2.08, 10.41, 34.91], [5.62, 12.42, 34.92], [6.8, 10.41, 33.54], [3.28, 12.41, 33.53], [4.55, 10.51, 31.32]], "largest_force_eV_per_A": 0.042}, "notes_on_the_results": {"warnings": ["MgTe₂'s bare levels, and so the dipole, are those of its partly filled plane, and may be far from a real surface's. So may the line-up, where the crystals hardly bond.", "Alone, the slab of RbErS₂ has states deep in its gap, as a face that isn't fully reconstructed does. Its bare levels, the dipole and the work may therefore be far from a real surface's, and so may the line-up where the crystals hardly bond.", "The joined cell has next to no gap in r²SCAN, so the offsets depend on how the states there are filled.", "The joined cell has rearranged, moving an atom of Te in MgTe₂ by 3.4 Å, and another search could end elsewhere."]}, "run_times": ["structure search with the learned potential PET-MAD and D3 (228 atoms): 385 s on 16 vCPUs (AMD EPYC).", "r²SCAN+rVV10 potentials and edges of a bulk crystal in our DFT code, 2 runs (4 to 12 atoms): 6 to 11 s each on 16 vCPUs (AMD EPYC, Intel Xeon).", "HSE06 band edges of a bulk crystal in our DFT code (12 atoms): 18 s on 16 vCPUs (AMD EPYC).", "HSE06 band edges of a bulk crystal in our DFT code (4 atoms): 19 s on 16 vCPUs (AMD EPYC).", "r²SCAN+rVV10 relaxation of a slab in our DFT code, 5 runs (108 to 228 atoms): 239 to 4,713 s each on 16 vCPUs (Intel Xeon).", "r²SCAN+rVV10 single point of a slab in our DFT code (228 atoms): 852 s on 60 vCPUs (Intel Xeon).", "r²SCAN+rVV10 single point of a slab in our DFT code, 2 runs (108 to 120 atoms): 112 to 204 s each on 16 vCPUs (Intel Xeon)."]}